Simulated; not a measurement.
{"material": "P-62m TaN(10-10) on F-43m AlAs(110)", "family": "metals on semiconductors and insulators", "design": {"substrate": "AlAs", "film": "TaN", "fit": 1}, "method": "One abrupt interface between two stoichiometric slabs in vacuum, at 0 K, with the film strained to the substrate. Indices are on the axes of each space group's standard setting. Each crystal was relaxed beforehand in r²SCAN+rVV10 in VASP. The learned potential PET-MAD ranked its faces and endings, and with D3 chose the arrangement, and but for magnetic metals and some other magnets set the film's thinning and inner displacements and each slab's far face, which DFT holds as they are. r²SCAN+rVV10 in our DFT code (PAW, 480 eV, dipole correction) relaxed up to 6 Å on each side of the interface, and the same atoms of each slab alone, for up to three pairs of endings. The values are those of the pair whose joined cell has the lowest energy in that DFT, once their unlike far faces are allowed for. The joined cells have the same atoms, and what one far face costs more than another is taken from single points of the same method, on slabs as wide as one repeat of the ending, which have those far faces, as the potential relaxed them, under the same top. Band edges are those of the unstrained bulk crystals in HSE06, plus any spin–orbit shift, lined up by the atoms' potentials in each slab's middle, and followed to the interface along any field there. The spin–orbit shifts of AlAs are from r²SCAN in VASP.", "check_against_measurements": {"summary": "The barriers were compared with published measurements on 249 pairs, whatever face was measured and with a pair's two barriers related by its measured gap, and were 0.45 eV off for electrons and 0.53 for holes (root mean square), with the largest misses on wide gaps. Their differences between two substrates under one metal beat predicting none, though for electrons only narrowly without the gaps of over 5 eV, but those between two metals on one substrate didn't: they were 0.44 eV off against 0.38, though 70% of those measured at 0.2 eV or more had the right sign. The works were compared with those of 62 pairs, mostly from liquid drops on ceramics or glass and then raised by 28% (the median by which the solid metals' calculated surface energies exceed their liquids' measured surface tensions), and were 0.76 J/m² too high on average, most of all on nitrides, SiC and diamond, and their differences were worse than predicting none (1.04 against 0.54 J/m²). The dipole is unchecked. Where two metals' barriers were calculated to differ by 0.65 eV or more, the measured difference was typically a third of that, so a ranking of metals is the calculation's, and may not hold in real contacts. The 25 electron barriers that were calculated at 0.6 eV or less, with 1.5 eV or more for holes, were 0.5 eV too low on average. About a fifth of the library was added after this comparison: most of its magnets, ordered alloys and semimetals, every crystal of over 24 atoms, and those with Pr, Nd or a noble gas. Eleven electron barriers with those metals, seven of them Cr's, were then 0.77 eV off, or 0.43 without Cr on BN, which was 2.2 eV too low. Three more were stopped unfinished.", "properties": {"electron barrier": {"bar": "missed, with an error in a change of substrate of 0.63 eV, against a bar of 0.40 and 1.31 for predicting no change", "least_change_taken_as_resolved": "0.65 eV"}, "hole barrier": {"bar": "missed, with an error in a change of substrate of 0.80 eV, against a bar of 0.40 and 1.71 for predicting no change", "least_change_taken_as_resolved": "0.8 eV"}}, "failed": {"a barrier's change between two metals on one substrate": "an error of 0.44 eV, against a bar of 0.40 and 0.38 for predicting no change", "work of separation": "an error in a change of 1.04 J/m², against a bar of 0.45 and 0.54 for predicting no change"}}, "known_limit": "Against measurements of liquid metals on crystals with a gap, this method's works of separation did worse than predicting no change. They are those of ideal, clean faces, and can be many times the measured ones, above all on diamond, SiC and nitrides. Our DFT code often warns that a k-mesh, which is shifted off Γ, lacks the crystal's symmetry. For 107 bulk crystals with that warning, the HSE06 gaps were within 0.1 eV of VASP's. Its effect on the slabs is untested.", "warnings": ["Nothing tests how far the two crystals would react in time, or whether this interface could be grown. Other faces, endings or oxygen contents can give very different values."], "caution": "Some of these results are doubtful; see the notes after them.", "substrate": {"formula": "AlAs", "space_group": "F-43m", "lattice_lengths_A": [5.667, 5.667, 5.667], "face": "(110)", "cells_in_the_ending": 1, "outer_planes_before_relaxing": "AlAs, AlAs at 2.0 Å", "on_the_relaxed_bare_face": "each element's outermost atom lies at a depth of 0.0 Å for As and 0.7 Å for Al", "hse06_gap_eV": 1.98, "r2scan_rvv10_gap_without_spin_orbit_coupling_eV": 1.76, "spin_orbit_coupling_included": true, "bare_ionisation_energy_eV": 5.74, "bare_electron_affinity_eV": 3.76}, "film": {"formula": "TaN", "space_group": "P-62m", "lattice_lengths_A": [5.193, 5.193, 2.905], "face": "(10-10)", "cells_in_the_ending": 1, "outer_planes_before_relaxing": "TaN, TaN at 1.4 Å, TaN at 3.0 Å", "on_the_relaxed_bare_face": "each element's outermost atom lies at a depth of 0.0 Å for Ta and 0.1 Å for N", "note": "The lattice lengths are the unstrained crystal's, and the bare levels the strained film's.", "bare_work_function_eV": 4.78}, "fit": "6 cells of TaN(10-10) on 4 of AlAs(110), in 90.8 Å² and 180 atoms; the film is strained by +2.9% and −2.5% in the plane and −0.5% along its normal", "values": {"electron_barrier_eV": 0.75, "hole_barrier_eV": 1.23, "work_of_separation_J_per_m2": 1.66, "shortest_distance_across_A": 2.01, "interface_dipole_eV": 0.27}, "standard_errors": {}, "definitions": {"electron_barrier_eV": "The substrate's conduction edge less the Fermi level.", "hole_barrier_eV": "The Fermi level less the substrate's valence edge.", "work_of_separation_J_per_m2": "The energy to part the interface into two relaxed slabs, with the film still strained.", "shortest_distance_across_A": "The shortest distance between an atom of the substrate and one of the film.", "interface_dipole_eV": "How far joining raises the film's levels against the substrate's, from where a common vacuum level puts them."}, "search": ["the learned potential PET-MAD, with D3's dispersion, relaxed 40 placings of 3 pairs of endings, and has a work of separation of 1.90 J/m² for this one", "AlAs ends, before relaxing and in one cell of its face, in AlAs, AlAs at 2.0 Å", "TaN ends, before relaxing and in one cell of its face, in TaN, TaN at 1.4 Å, TaN at 3.0 Å"], "other_endings": ["in the same DFT with TaN ending in TaN, TaN at 1.8 Å, which ranks 0.25 J/m² behind: electron barrier 0.87 eV, hole barrier 1.11 eV, dipole +0.19 eV and work of separation 2.09 J/m², with a bare work function of 4.82 eV for TaN and N–Al nearest across (its joined cell's furthest atom, of Al, moved 1.42 Å; less sure, for a rearranged joined cell)", "in the same DFT with TaN ending in TaN, TaN at 1.6 Å, TaN at 2.9 Å, which ranks 0.37 J/m² behind: electron barrier 0.85 eV, hole barrier 1.13 eV, dipole −0.67 eV and work of separation 2.12 J/m², with a bare work function of 3.94 eV for TaN and N–Al nearest across (its joined cell's furthest atom, of Al, moved 0.72 Å)"], "bonding": "shortest distance across 2.01 Å (N–Al, the film's atom first); contacts within 1.17 times their covalent radii and 0.7 Å of both atoms' shortest: N–Al 2.2 per nm² at 2.01 Å, Ta–As 6.6 per nm² at 2.51–2.88 Å, Ta–Al 5.5 per nm² at 2.69–3.21 Å", "structure": {"cell_A": [[0.0, 5.667, 0.0], [-16.029, 0.0, 0.0], [0.0, 0.0, 43.2]], "symbols": "Al As Al As Al As Al As Al As Al As Al As Al As Al As Al As Al As Al As Al As Al As Al As Al As Al As Al As Al As Al As Al As Al As Al As Al As Al As Al As Al As Al As Al As Al As Al As Al As Al As Al As Al As Al As Ta N Ta N N Ta Ta N Ta N N Ta Ta N Ta N N Ta Ta N Ta N N Ta Ta N Ta N N Ta Ta N Ta N N Ta Ta N Ta N N Ta Ta N Ta N N Ta Ta N Ta N N Ta Ta N Ta N N Ta Ta N Ta N N Ta Ta N Ta N N Ta Ta N Ta N N Ta Ta N Ta N N Ta Ta N Ta N N Ta Ta N Ta N N Ta Ta N Ta N N Ta Ta N Ta N N Ta", "substrate_atoms": 72, "positions_from_the_learned_potential_A": [[-12.03, 5.24, 7.19], [-10.02, 4.08, 6.51], [-10.02, 2.85, 8.63], [-12.02, 1.43, 8.74], [-12.02, 5.65, 10.75], [-10.02, 4.22, 10.71], [-10.02, 2.83, 12.73], [-12.02, 1.42, 12.73], [-12.02, 0.0, 14.73], [-10.02, 4.25, 14.73], [-10.02, 2.83, 16.74], [-12.02, 1.42, 16.74], [-12.01, 5.64, 18.78], [-10.01, 4.2, 18.81], [-10.07, 2.67, 20.75], [-12.06, 1.22, 20.95], [-12.31, 5.44, 23.1], [-10.12, 4.03, 22.76], [-8.02, 5.24, 7.19], [-6.01, 4.08, 6.51], [-6.01, 2.85, 8.63], [-8.02, 1.43, 8.74], [-8.01, 5.65, 10.75], [-6.01, 4.22, 10.71], [-6.01, 2.83, 12.73], [-8.01, 1.42, 12.73], [-8.01, 0.0, 14.73], [-6.01, 4.25, 14.73], [-6.01, 2.83, 16.74], [-8.01, 1.42, 16.74], [-8.04, 0.04, 18.79], [-6.05, 4.32, 18.71], [-6.0, 2.95, 20.71], [-7.96, 1.41, 20.9], [-7.61, 0.01, 22.92], [-5.71, 4.18, 22.78], [-4.01, 5.24, 7.19], [-2.01, 4.08, 6.51], [-2.0, 2.85, 8.63], [-4.01, 1.43, 8.74], [-4.01, 5.65, 10.75], [-2.0, 4.22, 10.71], [-2.0, 2.83, 12.73], [-4.01, 1.42, 12.73], [-4.01, 0.0, 14.73], [-2.0, 4.25, 14.73], [-2.0, 2.83, 16.74], [-4.01, 1.42, 16.74], [-4.0, 0.0, 18.68], [-2.0, 4.29, 18.69], [-1.99, 3.02, 20.75], [-3.99, 1.65, 20.46], [-4.05, 0.35, 22.42], [-2.11, 4.55, 22.65], [-0.0, 5.24, 7.19], [-14.03, 4.08, 6.51], [-14.02, 2.85, 8.63], [-0.0, 1.43, 8.74], [-16.03, 5.65, 10.75], [-14.02, 4.22, 10.71], [-14.03, 2.83, 12.73], [0.0, 1.42, 12.73], [0.0, 0.0, 14.73], [-14.03, 4.25, 14.73], [-14.03, 2.83, 16.74], [-16.03, 1.42, 16.74], [-0.01, 5.66, 18.7], [-14.01, 4.25, 18.72], [-14.02, 2.66, 20.57], [-0.08, 1.45, 20.64], [-0.04, 0.25, 22.76], [-14.38, 3.98, 22.54], [-14.5, 0.56, 36.69], [-12.61, 0.56, 36.59], [-1.28, 4.81, 35.22], [-15.63, 0.56, 35.01], [-12.98, 0.56, 33.91], [-14.6, 4.81, 33.71], [-1.23, 0.56, 32.19], [-15.21, 0.56, 32.22], [-14.62, 4.81, 30.71], [-13.0, 0.57, 30.46], [-15.66, 0.56, 29.48], [-11.97, 4.82, 29.22], [-14.63, 0.56, 27.73], [-12.59, 0.57, 27.72], [-1.28, 4.81, 26.32], [-15.71, 0.59, 25.98], [-12.94, 0.56, 24.79], [-14.59, 4.83, 24.92], [-9.16, 0.56, 36.69], [-7.27, 0.56, 36.59], [-11.97, 4.81, 35.22], [-10.29, 0.56, 35.01], [-7.64, 0.56, 33.91], [-9.26, 4.81, 33.71], [-11.92, 0.56, 32.19], [-9.87, 0.56, 32.22], [-9.28, 4.81, 30.71], [-7.66, 0.57, 30.46], [-10.34, 0.56, 29.47], [-6.6, 4.81, 29.19], [-9.3, 0.57, 27.72], [-7.25, 0.56, 27.69], [-12.02, 4.82, 26.25], [-10.41, 0.62, 25.96], [-7.74, 0.58, 24.78], [-9.33, 4.83, 24.97], [-3.81, 0.56, 36.69], [-1.92, 0.56, 36.59], [-6.63, 4.81, 35.22], [-4.94, 0.56, 35.01], [-2.29, 0.56, 33.91], [-3.92, 4.81, 33.71], [-6.58, 0.56, 32.19], [-4.53, 0.56, 32.22], [-3.94, 4.81, 30.71], [-2.32, 0.57, 30.46], [-4.94, 0.56, 29.38], [-1.25, 4.81, 29.27], [-3.91, 0.54, 27.58], [-1.83, 0.56, 27.82], [-6.7, 4.8, 26.18], [-5.15, 0.55, 25.82], [-2.49, 0.56, 25.34], [-3.9, 4.77, 24.81], [-14.5, 3.39, 36.69], [-12.61, 3.39, 36.59], [-1.28, 1.97, 35.22], [-15.63, 3.39, 35.01], [-12.98, 3.39, 33.91], [-14.6, 1.97, 33.71], [-1.23, 3.39, 32.19], [-15.21, 3.39, 32.22], [-14.62, 1.97, 30.71], [-13.0, 3.4, 30.46], [-15.66, 3.39, 29.48], [-11.97, 1.98, 29.23], [-14.64, 3.39, 27.72], [-12.59, 3.4, 27.76], [-1.26, 1.97, 26.34], [-15.73, 3.37, 25.93], [-13.02, 3.4, 25.03], [-14.58, 2.01, 24.77], [-9.16, 3.39, 36.69], [-7.27, 3.39, 36.59], [-11.97, 1.97, 35.22], [-10.29, 3.39, 35.01], [-7.64, 3.39, 33.91], [-9.26, 1.97, 33.71], [-11.92, 3.39, 32.19], [-9.87, 3.39, 32.22], [-9.28, 1.97, 30.71], [-7.66, 3.4, 30.46], [-10.35, 3.39, 29.47], [-6.6, 1.98, 29.19], [-9.3, 3.4, 27.74], [-7.24, 3.39, 27.71], [-12.02, 2.0, 26.23], [-10.43, 3.39, 26.03], [-7.78, 3.41, 25.0], [-9.3, 2.05, 24.86], [-3.81, 3.39, 36.69], [-1.92, 3.39, 36.59], [-6.63, 1.97, 35.22], [-4.94, 3.39, 35.01], [-2.29, 3.39, 33.91], [-3.92, 1.97, 33.71], [-6.58, 3.39, 32.19], [-4.53, 3.39, 32.22], [-3.94, 1.97, 30.71], [-2.32, 3.4, 30.46], [-4.95, 3.39, 29.38], [-1.25, 1.98, 29.27], [-3.91, 3.38, 27.59], [-1.83, 3.39, 27.82], [-6.72, 1.98, 26.17], [-5.14, 3.36, 25.85], [-2.51, 3.33, 25.37], [-3.91, 1.93, 24.88]], "relaxed_positions_A": [[-12.03, 5.24, 7.19], [-10.02, 4.08, 6.51], [-10.02, 2.85, 8.63], [-12.02, 1.43, 8.74], [-12.02, 5.65, 10.75], [-10.02, 4.22, 10.71], [-10.02, 2.83, 12.73], [-12.02, 1.42, 12.73], [-12.02, 0.0, 14.73], [-10.02, 4.25, 14.73], [-10.02, 2.83, 16.74], [-12.02, 1.42, 16.74], [-12.01, 5.61, 18.78], [-10.0, 4.19, 18.82], [-10.06, 2.69, 20.81], [-12.02, 1.14, 20.95], [-12.19, 5.38, 23.16], [-10.39, 3.57, 23.04], [-8.02, 5.24, 7.19], [-6.01, 4.08, 6.51], [-6.01, 2.85, 8.63], [-8.02, 1.43, 8.74], [-8.01, 5.65, 10.75], [-6.01, 4.22, 10.71], [-6.01, 2.83, 12.73], [-8.01, 1.42, 12.73], [-8.01, 0.0, 14.73], [-6.01, 4.25, 14.73], [-6.01, 2.83, 16.74], [-8.01, 1.42, 16.74], [-8.03, 0.05, 18.8], [-6.04, 4.34, 18.7], [-6.0, 3.05, 20.75], [-7.92, 1.49, 20.86], [-7.65, 0.24, 22.99], [-5.73, 4.34, 22.83], [-4.01, 5.24, 7.19], [-2.01, 4.08, 6.51], [-2.0, 2.85, 8.63], [-4.01, 1.43, 8.74], [-4.01, 5.65, 10.75], [-2.0, 4.22, 10.71], [-2.0, 2.83, 12.73], [-4.01, 1.42, 12.73], [-4.01, 0.0, 14.73], [-2.0, 4.25, 14.73], [-2.0, 2.83, 16.74], [-4.01, 1.42, 16.74], [-4.0, 0.02, 18.7], [-2.0, 4.3, 18.67], [-1.98, 3.0, 20.72], [-4.02, 1.72, 20.43], [-4.06, 0.44, 22.4], [-2.17, 4.61, 22.52], [-0.0, 5.24, 7.19], [-14.03, 4.08, 6.51], [-14.02, 2.85, 8.63], [-0.0, 1.43, 8.74], [-16.03, 5.65, 10.75], [-14.02, 4.22, 10.71], [-14.03, 2.83, 12.73], [0.0, 1.42, 12.73], [0.0, 0.0, 14.73], [-14.03, 4.25, 14.73], [-14.03, 2.83, 16.74], [-16.03, 1.42, 16.74], [0.0, 5.65, 18.72], [-14.01, 4.21, 18.75], [-13.98, 2.6, 20.61], [-0.06, 1.43, 20.67], [-0.04, 0.17, 22.78], [-14.4, 3.89, 22.62], [-14.43, 0.6, 36.74], [-12.54, 0.6, 36.64], [-1.21, 4.85, 35.27], [-15.56, 0.61, 35.06], [-12.91, 0.61, 33.96], [-14.53, 4.85, 33.76], [-1.16, 0.61, 32.24], [-15.14, 0.6, 32.27], [-14.55, 4.85, 30.76], [-12.93, 0.61, 30.51], [-15.6, 0.61, 29.54], [-11.88, 4.86, 29.29], [-14.55, 0.61, 27.79], [-12.48, 0.62, 27.78], [-1.18, 4.85, 26.33], [-15.59, 0.64, 26.03], [-12.82, 0.58, 24.86], [-14.48, 4.89, 24.92], [-9.08, 0.6, 36.74], [-7.19, 0.6, 36.64], [-11.9, 4.85, 35.27], [-10.21, 0.61, 35.06], [-7.56, 0.61, 33.96], [-9.19, 4.85, 33.76], [-11.85, 0.61, 32.24], [-9.8, 0.6, 32.27], [-9.21, 4.85, 30.76], [-7.59, 0.61, 30.51], [-10.26, 0.61, 29.53], [-6.54, 4.86, 29.26], [-9.21, 0.61, 27.77], [-7.13, 0.61, 27.75], [-11.88, 4.84, 26.32], [-10.29, 0.63, 26.0], [-7.52, 0.64, 24.96], [-9.19, 4.86, 24.93], [-3.74, 0.6, 36.74], [-1.85, 0.6, 36.64], [-6.55, 4.85, 35.27], [-4.87, 0.61, 35.06], [-2.22, 0.61, 33.96], [-3.85, 4.85, 33.76], [-6.5, 0.61, 32.24], [-4.45, 0.6, 32.27], [-3.86, 4.85, 30.76], [-2.24, 0.61, 30.51], [-4.91, 0.6, 29.51], [-1.19, 4.86, 29.3], [-3.87, 0.6, 27.74], [-1.79, 0.6, 27.81], [-6.51, 4.85, 26.25], [-4.93, 0.6, 25.94], [-2.23, 0.6, 25.16], [-3.76, 4.82, 24.79], [-14.43, 3.44, 36.74], [-12.54, 3.44, 36.64], [-1.21, 2.02, 35.27], [-15.56, 3.44, 35.06], [-12.91, 3.44, 33.96], [-14.53, 2.02, 33.76], [-1.16, 3.44, 32.24], [-15.14, 3.44, 32.27], [-14.55, 2.02, 30.76], [-12.93, 3.45, 30.51], [-15.6, 3.44, 29.53], [-11.88, 2.02, 29.29], [-14.55, 3.44, 27.76], [-12.48, 3.43, 27.81], [-1.17, 2.02, 26.33], [-15.61, 3.43, 25.97], [-12.9, 3.44, 25.13], [-14.45, 2.05, 24.83], [-9.08, 3.44, 36.74], [-7.19, 3.44, 36.64], [-11.9, 2.02, 35.27], [-10.21, 3.44, 35.06], [-7.56, 3.44, 33.96], [-9.19, 2.02, 33.76], [-11.85, 3.44, 32.24], [-9.8, 3.44, 32.27], [-9.21, 2.02, 30.76], [-7.59, 3.45, 30.51], [-10.26, 3.44, 29.53], [-6.53, 2.02, 29.27], [-9.2, 3.44, 27.77], [-7.12, 3.44, 27.77], [-11.89, 2.03, 26.29], [-10.3, 3.43, 26.06], [-7.66, 3.43, 25.12], [-9.18, 2.05, 24.89], [-3.74, 3.44, 36.74], [-1.85, 3.44, 36.64], [-6.55, 2.02, 35.27], [-4.87, 3.44, 35.06], [-2.22, 3.44, 33.96], [-3.85, 2.02, 33.76], [-6.5, 3.44, 32.24], [-4.45, 3.44, 32.27], [-3.86, 2.02, 30.76], [-2.24, 3.45, 30.51], [-4.91, 3.44, 29.51], [-1.19, 2.02, 29.3], [-3.87, 3.43, 27.74], [-1.79, 3.44, 27.82], [-6.54, 2.03, 26.26], [-4.95, 3.42, 25.95], [-2.25, 3.38, 25.21], [-3.72, 2.0, 24.92]], "largest_force_eV_per_A": 0.108}, "notes_on_the_results": {"warnings": ["The comparison with measurements ranked the pairs of endings by their works of separation less the learned potential's costs of cutting their faces, and wasn't repeated with this ranking."]}, "run_times": ["structure search with the learned potential PET-MAD and D3 (180 atoms): 352 s on 16 vCPUs (AMD EPYC).", "r²SCAN+rVV10 potentials and edges of a bulk crystal in our DFT code (2 atoms): 4 s on 16 vCPUs (AMD EPYC).", "HSE06 band edges of a bulk crystal in our DFT code (2 atoms): 6 s on 16 vCPUs (AMD EPYC).", "r²SCAN+rVV10 relaxation of a slab in our DFT code, 7 runs (72 to 180 atoms): 35 to 1,588 s each on 16 vCPUs (AMD EPYC, Intel Xeon).", "r²SCAN+rVV10 single point of a slab in our DFT code, 7 runs (72 to 180 atoms): 42 to 368 s each on 16 vCPUs (AMD EPYC, Intel Xeon).", "r²SCAN+rVV10 single points of two or three slabs that differ in their far faces, for the ranking, in our DFT code, 2 runs (18 to 24 atoms): 48 to 59 s each on 16 vCPUs (Intel Xeon).", "HSE06 band edges of AlAs, at listed points and over the zone, in our DFT code (2 atoms): 8 s on 16 vCPUs (AMD EPYC)."]}